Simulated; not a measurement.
{"formula": "Ti3SnO7", "space_group": "P2_1/m", "property": "lattice thermal conductivity", "of": {"temperature_K": 300}, "method": {"name": "harmonic phonons by finite displacements in r²SCAN", "program": "Our DFT code for the forces and phonopy 4.13 for the interpolation, with our own scripts for the force constants and sums", "known_error": "In our tests of r²SCAN, 11 of 136 crystals with a measured structure had an imaginary mode, and in 7 crystals whose lowest mode was at 20i to 73i cm⁻¹, VASP's lay within 9 cm⁻¹ of it."}, "notes": ["The values leave out spin–orbit coupling.", "The remaining notes are on the crystal's structure and ground state.", "The gap in r²SCAN is typically 20 to 30% too narrow, by our tests."], "caution": "Some of these results are doubtful; see the notes after them.", "values": {"conductivity_W_per_m_K": null}, "structure": {"cell": {"a": 6.561, "b": 3.779, "c": 10.748, "beta": 97.94}, "sites": [["Ti", "2e", 0.0485, 0.25, 0.3951], ["Ti", "2e", 0.1942, 0.25, 0.0649], ["Ti", "2e", 0.7497, 0.25, 0.156], ["Sn", "2e", 0.5007, 0.25, 0.6385], ["O", "2e", 0.0688, 0.25, 0.2169], ["O", "2e", 0.2397, 0.25, 0.8818], ["O", "2e", 0.3422, 0.25, 0.4505], ["O", "2e", 0.458, 0.25, 0.1235], ["O", "2e", 0.7484, 0.25, 0.3271], ["O", "2e", 0.8567, 0.25, 0.9806], ["O", "2e", 0.9684, 0.25, 0.5727]], "relaxed_in": "r²SCAN", "starting_structure": "a guess, made by putting other elements into another crystal's structure, and relaxing or resizing it with learned potentials"}, "ground_state": {"method": "r²SCAN", "program": "our DFT code", "energy_above_hull_meV_per_atom": 36, "magnetic_order": "none"}, "notes_on_the_results": {"notes": ["No conductivity was calculated, since the Boltzmann equation needs every phonon to be real.", "There are imaginary modes at 6 of the 8 wavevectors that were calculated. The lowest calculated mode is 79i cm⁻¹ at Γ. It has 59% of its kinetic energy on Sn and 34% on O, and moves the atoms mostly along b. O moves furthest. So the crystal would distort at 0 K, unless zero-point motion prevents it. Heat can make such a structure stable, which harmonic phonons can't show."]}, "run_times": {"this_property": ["Our DFT code, r²SCAN single point (22 atoms, 96 k-points): 30 s on 4 vCPUs (AMD EPYC).", "Our DFT code, r²SCAN single point, 178 runs: from 14 s (22 atoms, 96 k-points) to 71 s (44 atoms, 48 k-points) on 16 vCPUs (AMD EPYC), summing to 1.9 h.", "Our DFT code, r²SCAN DFPT permittivity and Born charges with their ground state (22 atoms, 60 k-points, further k-points of its own for the field's response): 17 s on 16 vCPUs (AMD EPYC).", "phonopy, phonon spectrum and thermal properties from given force constants (22 atoms): 16 s on 4 vCPUs (Intel Xeon).", "phonopy, phonon density of states from given force constants (22 atoms): 5 s on 4 vCPUs (Intel Xeon).", "Together these used 31 vCPU-hours."]}}